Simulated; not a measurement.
{"property": "cleavage with guests", "host": "SiC", "host_structure": "4H", "plane": "(0 0 0 1)", "guest": "H between sites", "coverage": "6.1 per nm², which is 1 in 2 of the plane's own cells", "series": ["The cleavage of 4H-SiC on (0 0 0 1), with guests between sites, 1 in 2 cells", "The cleavage of 4H-SiC on (0 0 0 1), with H between sites"], "definition": "The guests lie in an ordered sheet at the cut. The work of separation is the energy to part the crystal at a cut, per unit area, and so is the sum of the two new faces' energies. The rigid one moves the two sides apart with no atom relaxed, and the traction is its slope with the opening. The relaxed work's change for each guest is the guest's energy on the new face less that in the crystal, which is the segregation energy in Rice and Wang's theory of embrittlement. A negative one weakens the crystal. The number of guests is fixed, as in a fast fracture, and every cell is neutral. The relaxed work takes them from their lowest form in the crystal to their lowest on a face, and the rigid one parts the crystal as it has relaxed around them. The rigid values are those of one cut. The cut one layer further along, or one that leaves the guests on the other half, can be weaker. Other defects of the same atoms in the crystal, such as a guest on a host atom's site, with that atom pushed out, weren't searched, and may be lower. The z axis is the plane's normal, so a slab's upper face is (0 0 0 1).", "method": "r²SCAN in VASP 6.6.1 (a patched build), on 32 sites that are 20.1 Å thick, in a cell of 3.08 × 5.33 Å, with about 12.5 Å of vacuum once they're apart. The learned potential PET-MAD ranked the plane's cuts, of which r²SCAN's lowest was taken, and searched the clean faces for a reconstruction in this cell. It then relaxed the guest from a grid over the faces and from just under them, and from the crystal's empty spheres and bonds near the cut, in 222 relaxations. r²SCAN relaxed the lowest forms, and every value and structure here is DFT's. In the crystal the plane's lattice and the cell's lean were held, and its height relaxed on the coarser mesh, so the traction at no opening isn't quite zero. Moments were tried with the guest in the crystal and on a face. Proposed forms in which a layer peels off were left out, since in a metastable crystal they begin another phase. So were clean faces on which the search's heat or hard shakes had put an atom on another element's site, or sunk one metal below another, which takes diffusion. The slab's middle, with 8 of its atoms, was held as in the crystal. The rest was relaxed on 24 k-points, and the energy is on 64 k-points, with Gaussian smearing of 0.1 eV and, where its faces differ, a dipole correction. A relaxation had that only if the slab has a gap and its two vacuum levels differ by over 1 eV. The closed cell has the same points in the plane, and its cut was opened by lengthening its third vector, with fewer points along that as it opens. All values are from plane waves to 600 eV and the PAW datasets Si, C_GW_new and H_GW. Stresses were corrected for the basis's Pulay stress. Moments, parallel on each face, were tried on the atoms that lose bonds, in the rigid cut and in any low slab with a gap under 0.6 eV. A magnetic state is given if it's over 4 meV lower, so where moments are just setting in, a traction can be too high by a few per cent of the peak. PBEsol and r²SCAN+rVV10 repeated the key energies, and the traction at r²SCAN's peak, as single points on its structures, strained to their own lattices, but for r²SCAN+rVV10, which is on r²SCAN's. HSE06 repeated the relaxed work on the unstrained structures and 15 k-points, with r²SCAN's change to the finer mesh added. The other functionals had the starting moments of r²SCAN's magnetic states, and tried no others. But where the guest's odd electron had no moment, HSE06 was also run with the cell's moment held at 1 μB, and the lower state is given. Holding it raised the closed cell by 0.18 eV. Bader's charges are from critic2. Neighbours are listed out to 2.30 Å, or to 1.22 times the nearest one's distance if that is more, and gaps are those on the k-mesh. There is no spin–orbit coupling, zero-point motion or temperature.", "known_errors": "Values of this sort haven't been checked against measurements. In a few tests, a finer k-mesh, a thicker slab or single points in a second code, our DFT code, moved a guest's change in the relaxed work by about 0.01 eV, or under 1% of its cell's work. A harder search of 9 random cases moved none by over 0.01 eV. Those forms are included, but a face, or a guest on a site, may have a lower one too. The changes in the rigid work and the traction depend far more on the guest's form, and on how it lies to the cut: with N in AlN, two equally low forms give the first as 0.0 and −1.0 eV. ", "doubts": ["The cut's two faces differ, and charge or a field can pass between them through so thin a slab. The work may then depend on its thickness."], "change_in_the_relaxed_work_eV_per_guest": {"r2SCAN": -4.91, "PBEsol": -4.77, "r2SCAN+rVV10": -4.93, "HSE06": -5.14}, "agreement_on_that_change": "The methods agree on the sign. They span 0.37 eV, or 7% of their mean size.", "change_in_the_relaxed_work_percent": {"r2SCAN": -68.6, "PBEsol": -62.8, "r2SCAN+rVV10": -64.7, "HSE06": -69.5}, "change_in_the_rigid_work_eV_per_guest": {"r2SCAN": -4.32, "PBEsol": -4.53, "r2SCAN+rVV10": -4.33}, "change_in_the_peak_traction_percent": {"r2SCAN": -53.8, "PBEsol": -52.6, "r2SCAN+rVV10": -52.5}, "agreement_on_the_traction's_change": "The methods agree on the sign. They span 1.3 percentage points, or 2% of their mean size.", "relaxed_work_of_separation_J_per_m2": {"with_guests": {"r2SCAN": 2.2, "PBEsol": 2.75, "r2SCAN+rVV10": 2.63, "HSE06": 2.2}, "clean": {"r2SCAN": 6.99, "PBEsol": 7.4, "r2SCAN+rVV10": 7.44, "HSE06": 7.22}}, "peak_traction_GPa": {"with_guests": {"r2SCAN": 26.5, "PBEsol": 26.3, "r2SCAN+rVV10": 27.6}, "clean": {"r2SCAN": 57.3, "PBEsol": 55.6, "r2SCAN+rVV10": 58.1}}, "cut": {"bonds_broken_in_the_cell": "2 Si–C of 1.89 Å", "outermost_atoms": "2 Si on the upper face and 2 C on the lower", "gap_between_its_atomic_planes_ang": 1.89}, "perfect_crystal_r2SCAN": {"space_group": "P6_3mc (186)", "conventional_cell_to_which_the_indices_refer": {"a_ang": 3.076, "c_ang": 10.073, "gamma": 120.0}, "gap_eV": 2.61, "atoms": [{"element": "C", "neighbours_ang": "3 Si at 1.882, 1 Si at 1.894", "bader_charge_e": -2.77}, {"element": "Si", "neighbours_ang": "4 C at 1.884", "bader_charge_e": 2.76}]}, "guest_in_the_crystal_r2SCAN": {"distance_from_the_cut's_middle_ang": 0.28, "neighbours_ang": "1 C at 1.102, 1 Si at 1.869", "bader_charge_e": -0.07, "expansion_along_the_normal_ang": 0.38, "gap_eV": 0.0, "starts_on_the_coarser_mesh": [{"start": "one of the search's", "ended": "as the one given"}, {"start": "one of the search's", "energy_eV": 0.6, "distance_from_the_cut's_middle_ang": 0.26, "neighbours_ang": "1 C at 1.171, 1 Si at 1.798, 2 Si at 2.149"}, {"start": "one of the search's", "energy_eV": 0.22, "distance_from_the_cut's_middle_ang": 2.84, "neighbours_ang": "3 Si at 1.884, 1 Si at 1.898, 2 C at 2.193, 2 C at 2.211, 2 C at 2.229"}, {"start": "a trial of moments on every atom", "energy_eV": 0.18, "distance_from_the_cut's_middle_ang": 2.85, "neighbours_ang": "2 Si at 1.881, 2 Si at 1.895, 4 C at 2.199, 2 C at 2.222", "moment_muB": 0.21}, {"start": "the largest empty sphere, with a moment", "energy_eV": 0.12, "distance_from_the_cut's_middle_ang": 0.29, "neighbours_ang": "3 Si at 1.893, 3 C at 2.177, 1 C at 2.226, 2 C at 2.245", "moment_muB": 0.25}, {"start": "a shake of the best", "energy_eV": 0.0}], "structure": {"cell_ang": [[3.076, 0.0, 0.0], [0.0, 5.329, 0.0], [0.0, 0.0, 20.522]], "atoms_ang": ["C -1.539 0.880 1.302", "Si -0.001 -0.036 1.798", "C -0.001 -0.021 3.671", "Si -1.539 -0.895 4.301", "C -1.539 -0.892 6.182", "Si -0.001 -0.001 6.799", "C -0.001 0.000 8.682", "Si -1.539 0.886 9.316", "C -1.539 0.886 11.206", "Si -0.001 0.001 11.835", "C -0.001 0.003 13.723", "Si -1.539 -0.894 14.346", "C -1.539 -0.893 16.222", "Si -0.001 0.004 16.852", "C -0.001 -0.046 18.803", "Si -1.539 0.901 18.860", "C -0.001 3.560 1.008", "Si 1.537 2.694 1.711", "C 1.537 2.681 3.616", "Si -0.001 1.778 4.256", "C -0.001 1.776 6.156", "Si 1.537 2.660 6.795", "C 1.537 2.660 8.680", "Si -0.001 3.551 9.314", "C -0.001 3.552 11.207", "Si 1.537 2.661 11.831", "C 1.537 2.660 13.715", "Si -0.001 1.782 14.361", "C -0.001 1.800 16.269", "Si 1.537 2.684 16.893", "C 1.537 2.735 18.854", "Si -0.001 3.564 19.567", "H -1.539 0.795 0.204"]}}, "guest_on_a_face_r2SCAN": {"face": "lower", "height_over_the_host's_outermost_atom_ang": 1.1, "neighbours_ang": "1 C at 1.099", "bader_charge_e": 0.04, "moment_muB": 0.0, "slab_gap_eV": 0.0, "work_function_eV": {"upper_face": 5.22, "lower_face": 3.77}, "moment_muB_per_cell": 2.95, "starts_on_the_coarser_mesh": [{"start": "one of the search's", "ended": "as the one given"}, {"start": "one of the search's", "energy_eV": 0.49, "face": "upper", "height_over_the_host's_outermost_atom_ang": 1.49, "neighbours_ang": "1 Si at 1.486", "moment_muB": 0.0}, {"start": "a shake of the best", "energy_eV": 0.0}], "structure": {"cell_ang": [[3.076, 0.0, 0.0], [0.0, 5.329, 0.0], [0.0, 0.0, 30.8]], "atoms_ang": ["C -1.539 0.886 6.265", "Si -0.001 0.011 6.857", "C -0.001 0.006 8.761", "Si -1.539 -0.887 9.385", "C -1.539 -0.888 11.284", "Si -0.001 -0.001 11.909", "C -0.001 0.000 13.798", "Si -1.539 0.888 14.429", "C -1.539 0.888 16.323", "Si -0.001 0.000 16.947", "C -0.001 0.000 18.836", "Si -1.539 -0.888 19.467", "C -1.539 -0.889 21.361", "Si -0.001 -0.001 21.984", "C -0.001 -0.001 23.879", "Si -1.539 0.887 24.493", "C -0.001 3.554 6.429", "Si 1.538 2.654 6.853", "C 1.538 2.659 8.772", "Si -0.001 1.776 9.396", "C -0.001 1.776 11.291", "Si 1.538 2.665 11.910", "C 1.538 2.664 13.798", "Si -0.001 3.552 14.429", "C -0.001 3.552 16.323", "Si 1.538 2.664 16.947", "C 1.538 2.664 18.836", "Si -0.001 1.776 19.466", "C -0.001 1.775 21.361", "Si 1.538 2.663 21.984", "C 1.538 2.663 23.879", "Si -0.001 3.551 24.493", "H 1.538 0.884 5.166"]}}, "clean_slab_r2SCAN": {"slab_gap_eV": 0.0, "work_function_eV": {"upper_face": 5.22, "lower_face": 4.76}, "moment_muB_per_cell": 3.94, "largest_move_from_the_crystal's_sites_ang": 0.16}, "rigid_opening_with_guests_r2SCAN": {"columns": ["opening_ang", "energy_J_per_m2", "traction_GPa", "gap_eV", "largest_moment_muB"], "rows": ["0 | 0.0 | -0.13 | 0.0 | –", "0.25 | 0.332 | 22.1 | 0.0 | –", "0.45 | 0.828 | 26.4 | 0.0 | –", "0.5 | 0.961 | 26.5 | 0.0 | –", "0.65 | 1.354 | 25.6 | 0.0 | –", "0.9 | 1.946 | 21.8 | 0.0 | 0.08", "1.4 | 2.767 | 10.4 | 0.0 | 0.28", "2.2 | 3.171 | 2.02 | 0.0 | 0.4", "apart | 3.278 | – | 0.0 | 0.42"]}, "rigid_opening_clean_r2SCAN": {"columns": ["opening_ang", "energy_J_per_m2", "traction_GPa", "gap_eV", "largest_moment_muB"], "rows": ["0 | 0.0 | 0.04 | 2.61 | –", "0.25 | 0.71 | 47.3 | 2.27 | –", "0.45 | 1.774 | 56.8 | 1.86 | –", "0.52 | 2.174 | 57.3 | 1.72 | –", "0.65 | 2.913 | 56.2 | 1.5 | –", "0.9 | 4.247 | 50.0 | 1.13 | –", "1.4 | 6.235 | 24.5 | 0.65 | 0.29", "2.2 | 7.197 | 5.18 | 0.64 | 0.42", "apart | 7.497 | – | 0.17 | 0.45"]}, "run_times": ["r²SCAN relaxation of the crystal, in VASP (8 atoms): 276 s on 16 vCPUs (AMD EPYC).", "a search of cuts and their faces on the learned potential PET-MAD (16 atoms): 261 s on 16 vCPUs (AMD EPYC).", "r²SCAN relaxation of a slab, in VASP, 6 runs (16 to 32 atoms): 413 to 2,730 s each on 16 vCPUs (AMD EPYC, Intel Xeon).", "r²SCAN relaxation of a slab, from a shake, in VASP, 2 runs (16 to 32 atoms): 1,678 to 4,191 s each on 16 vCPUs (AMD EPYC).", "a search of faces in a wider cell on the learned potential PET-MAD (32 atoms): 405 s on 16 vCPUs (AMD EPYC).", "r²SCAN trial of moments, in VASP, 3 runs (32 atoms): 479 to 5,826 s each on 16 vCPUs (AMD EPYC).", "a search of a guest's sites on the learned potential PET-MAD (32 atoms): 141 s on 16 vCPUs (AMD EPYC).", "r²SCAN single point of the closed cell, in VASP, 3 runs (32 atoms): 109 to 294 s each on 16 vCPUs (AMD EPYC, Intel Xeon).", "r²SCAN single point of a slab, in VASP, 4 runs (32 atoms): 1,000 to 2,811 s each on 16 vCPUs (AMD EPYC).", "r²SCAN single point of a partly opened cut, in VASP, 7 runs (32 atoms): 382 to 1,308 s each on 16 vCPUs (AMD EPYC, Intel Xeon).", "PBEsol relaxation of the crystal, in VASP (8 atoms): 67 s on 16 vCPUs (AMD EPYC).", "PBEsol single point of the closed cell, in VASP (32 atoms): 156 s on 16 vCPUs (AMD EPYC).", "PBEsol single point of a slab, in VASP, 4 runs (32 atoms): 557 to 999 s each on 16 vCPUs (AMD EPYC, Intel Xeon).", "PBEsol single point of a partly opened cut, in VASP (32 atoms): 220 s on 16 vCPUs (AMD EPYC).", "r²SCAN+rVV10 single point of the closed cell, in VASP (32 atoms): 348 s on 16 vCPUs (AMD EPYC).", "r²SCAN+rVV10 single point of a slab, in VASP, 4 runs (32 atoms): 1,517 to 3,140 s each on 16 vCPUs (AMD EPYC).", "r²SCAN+rVV10 single point of a partly opened cut, in VASP (32 atoms): 809 s on 16 vCPUs (AMD EPYC).", "HSE06 single point of the closed cell, in VASP, 3 runs (32 to 33 atoms): 426 to 1,039 s each on 32 vCPUs (AMD EPYC, Intel Xeon).", "HSE06 single point of a slab, in VASP, 2 runs (32 to 33 atoms): 2,260 to 2,348 s each on 32 vCPUs (AMD EPYC).", "a search of a guest's sites under the faces on the learned potential PET-MAD (32 atoms): 38 s on 16 vCPUs (AMD EPYC).", "r²SCAN relaxation of a slab, in VASP, 2 runs (33 atoms): 678 to 926 s each on 32 vCPUs (AMD EPYC, Intel Xeon).", "r²SCAN trial of moments, in VASP, 4 runs (33 atoms): 146 to 667 s each on 32 vCPUs (AMD EPYC, Intel Xeon).", "r²SCAN relaxation of a slab, from a shake, in VASP (33 atoms): 1,486 s on 32 vCPUs (AMD EPYC).", "a search of a guest's sites in the crystal on the learned potential PET-MAD (32 atoms): 149 s on 16 vCPUs (AMD EPYC).", "r²SCAN relaxation of the crystal with its guest, in VASP, 5 runs (33 atoms): 400 to 1,046 s each on 32 vCPUs (AMD EPYC, Intel Xeon).", "r²SCAN relaxation of the crystal with its guest, from a shake, in VASP (33 atoms): 1,197 s on 32 vCPUs (Intel Xeon).", "r²SCAN single point of the closed cell, in VASP, 2 runs (33 atoms): 213 to 300 s each on 32 vCPUs (AMD EPYC).", "r²SCAN single point of a slab, in VASP, 3 runs (33 atoms): 162 to 1,178 s each on 32 vCPUs (AMD EPYC, Intel Xeon).", "r²SCAN single point of a partly opened cut, in VASP, 7 runs (33 atoms): 247 to 824 s each on 32 vCPUs (AMD EPYC, Intel Xeon).", "PBEsol single point of the closed cell, in VASP (33 atoms): 245 s on 32 vCPUs (AMD EPYC).", "PBEsol single point of a slab, in VASP, 2 runs (33 atoms): 457 to 505 s each on 32 vCPUs (AMD EPYC).", "PBEsol single point of a partly opened cut, in VASP (33 atoms): 129 s on 32 vCPUs (AMD EPYC).", "r²SCAN+rVV10 single point of the closed cell, in VASP (33 atoms): 194 s on 32 vCPUs (AMD EPYC).", "r²SCAN+rVV10 single point of a slab, in VASP, 2 runs (33 atoms): 712 to 779 s each on 32 vCPUs (Intel Xeon).", "r²SCAN+rVV10 single point of a partly opened cut, in VASP (33 atoms): 253 s on 32 vCPUs (AMD EPYC)."]}